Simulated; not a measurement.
{"material": "R-3c AlF₃(10-14) on F-43m ZnSe(110)", "family": "junctions of semiconductors and insulators", "design": {"substrate": "ZnSe", "film": "AlF3", "fit": 1}, "method": "One abrupt interface between two stoichiometric slabs in vacuum, at 0 K, with the film strained to the substrate. Indices are on the axes of each space group's standard setting. Each crystal was relaxed beforehand in r²SCAN+rVV10 in VASP. The learned potential PET-MAD ranked its faces and endings, and with D3 chose the arrangement, and but for magnetic metals and some other magnets set the film's thinning and inner displacements and each slab's far face, which DFT holds as they are. r²SCAN+rVV10 in our DFT code (PAW, 480 eV, dipole correction) relaxed up to 6 Å on each side of the interface, and the same atoms of each slab alone, for up to three pairs of endings. The values are those of the pair with the highest work of separation less the cost of its two cuts, which is the potential's less what the bare slabs gain in DFT. Band edges are those of the unstrained bulk crystals in HSE06, plus any spin–orbit shift from r²SCAN in VASP, lined up by the atoms' potentials in each slab's middle, and followed to the interface along any field there.", "check_against_measurements": {"summary": "The valence offsets were compared with published measurements on 103 pairs, whatever face was measured, and the conduction offsets on 40, many of them derived from measured gaps. They were 0.91 and 0.93 eV off (root mean square). Half of the valence offsets were within 0.38 eV, but 19 missed by over 1 eV, and the worst by 3.9 eV. Sorted afterwards, those with a face that is said to be made neutral by a partly filled plane, or with a warning of a field, did no better than predicting no change, and those with a gap of over 6 eV were about 1.2 eV off. The work and the dipole are unchecked. About a fifth of the library was added after this comparison: most of its magnets, ordered alloys and semimetals, every crystal of over 24 atoms, and those with Pr, Nd or a noble gas.", "properties": {"valence offset": {"bar": "missed, with a mean error in a change of 0.92 eV, against a bar of 0.35 and 1.76 for predicting no change", "least_change_taken_as_resolved": "0.95 eV"}, "conduction offset": {"bar": "missed, with a mean error in a change of 0.70 eV, against a bar of 0.35 and 1.42 for predicting no change", "least_change_taken_as_resolved": "0.95 eV"}}}, "known_limit": "Our DFT code often warns that a k-mesh, which is shifted off Γ, lacks the crystal's symmetry. For 107 bulk crystals with that warning, the HSE06 gaps were within 0.1 eV of VASP's. Its effect on the slabs is untested.", "warnings": ["Nothing tests how far the two crystals would react in time, or whether this interface could be grown. Other faces, endings or oxygen contents can give very different values."], "caution": "Some of these results are doubtful; see the notes after them.", "substrate": {"formula": "ZnSe", "space_group": "F-43m", "lattice_lengths_A": [5.645, 5.645, 5.645], "face": "(110)", "cells_in_the_ending": 1, "outer_planes_before_relaxing": "ZnSe, ZnSe at 2.0 Å", "on_the_relaxed_bare_face": "each element's outermost atom lies at a depth of 0.0 Å for Se and 0.6 Å for Zn", "hse06_gap_eV": 2.34, "r2scan_rvv10_gap_without_spin_orbit_coupling_eV": 1.87, "spin_orbit_coupling_included": true, "bare_ionisation_energy_eV": 6.18, "bare_electron_affinity_eV": 3.84}, "film": {"formula": "AlF3", "space_group": "R-3c", "lattice_lengths_A": [4.795, 4.795, 12.48], "face": "(10-14)", "cells_in_the_ending": 1, "outer_planes_before_relaxing": "F₂, Al₂F₂ at 1.0 Å, F₂ at 2.0 Å, F₂ at 2.5 Å", "on_the_relaxed_bare_face": "each element's outermost atom lies at a depth of 0.0 Å for F and 1.5 Å for Al", "note": "The lattice lengths are the unstrained crystal's, and the bare levels the strained film's.", "hse06_gap_eV": 10.75, "r2scan_rvv10_gap_without_spin_orbit_coupling_eV": 9.22, "spin_orbit_coupling_included": false, "bare_ionisation_energy_eV": 14.26, "bare_electron_affinity_eV": 3.51}, "fit": "2 cells of AlF₃(10-14) on 3 of ZnSe(110), with [20-2-1] along [1-1-2], in 67.6 Å² and 188 atoms; the film is strained by +1.9% and −0.2% in the plane and −0.8% along its normal", "values": {"valence_offset_eV": -6.24, "conduction_offset_eV": 2.17, "work_of_separation_J_per_m2": 0.53, "shortest_distance_across_A": 2.08, "interface_dipole_eV": 1.84, "alignment": "straddling (type I), with the lower conduction edge in ZnSe and the higher valence edge in ZnSe"}, "standard_errors": {"valence_offset_eV": 0.13, "conduction_offset_eV": 0.13, "interface_dipole_eV": 0.13}, "definitions": {"valence_offset_eV": "The film's valence edge less the substrate's.", "conduction_offset_eV": "The film's conduction edge less the substrate's.", "work_of_separation_J_per_m2": "The energy to part the interface into two relaxed slabs, with the film still strained.", "shortest_distance_across_A": "The shortest distance between an atom of the substrate and one of the film.", "interface_dipole_eV": "How far joining raises the film's levels against the substrate's, from where a common vacuum level puts them.", "standard_errors": "Rough allowances for tied endings, a field in a slab, charge in r²SCAN's bands or a semimetal's gap on the k-mesh. They aren't statistical, and leave out the method's own error."}, "search": ["the learned potential PET-MAD, with D3's dispersion, relaxed 64 placings of 3 pairs of endings, and has a work of separation of 0.55 J/m² for this one", "ZnSe ends, before relaxing and in one cell of its face, in ZnSe, ZnSe at 2.0 Å", "AlF₃ ends, before relaxing and in one cell of its face, in F₂, Al₂F₂ at 1.0 Å, F₂ at 2.0 Å, F₂ at 2.5 Å"], "other_endings": ["in the same DFT with AlF₃ ending in F, F at 0.5 Å, Al₂F₂ at 1.5 Å, F₂ at 2.5 Å (the cut goes through a plane of F₂, and leaves it partly filled, with F), which ranks 0.00 J/m² behind: valence offset −6.50 eV, conduction offset +1.91 eV, dipole +1.58 eV and work of separation 0.53 J/m², with a bare ionisation energy of 14.26 eV for AlF₃ and F–Zn nearest across (its joined cell's furthest atom, of F, moved 2.73 Å; less sure, for a rearranged joined cell and a rearranged bare slab)", "in the same DFT with AlF₃ ending in F₂, Al₂F₂ at 1.5 Å, F₂ at 2.5 Å, F₂ at 3.0 Å, which ranks 0.23 J/m² behind: valence offset −6.50 eV, conduction offset +1.90 eV, dipole +1.62 eV and work of separation 0.31 J/m², with a bare ionisation energy of 14.30 eV for AlF₃ and F–Zn nearest across (its joined cell's furthest atom, of F, moved 1.09 Å; less sure, for a rearranged bare slab)", "another pair of endings ties with the first, in this ranking or in the potential's alone, so its values could have come first"], "bonding": "shortest distance across 2.08 Å (F–Zn, the film's atom first); contacts within 1.17 times their covalent radii and 0.7 Å of both atoms' shortest: F–Zn 1.5 per nm² at 2.08 Å, Al–Se 3.0 per nm² at 2.67–2.76 Å", "structure": {"cell_A": [[3.991, 5.645, 0.0], [-7.983, 5.645, 0.0], [0.0, 0.0, 53.76]], "symbols": "Zn Se Zn Se Zn Se Zn Se Zn Se Zn Se Zn Se Zn Se Zn Se Zn Se Zn Se Zn Se Zn Se Zn Se Zn Se Zn Se Zn Se Zn Se Zn Se Zn Se Zn Se Zn Se Zn Se Zn Se Zn Se Zn Se Zn Se Zn Se Zn Se Zn Se F F Al Al F F F F F F Al Al F F F F F F Al Al F F F F F F Al Al F F F F F F Al Al F F F F F F Al Al F F F F F F Al Al F F F F F F Al Al F F F F F F Al Al F F F F F F Al Al F F F F F F Al Al F F F F F F Al Al F F F F F F Al Al F F F F F F Al Al F F F F F F Al Al F F F F F F Al Al F F F F", "substrate_atoms": 60, "positions_from_the_learned_potential_A": [[-2.0, 8.88, 7.67], [-3.99, 4.36, 7.03], [-3.99, 5.63, 9.1], [-2.0, 7.05, 9.2], [-1.99, 8.48, 11.2], [-3.99, 9.9, 11.16], [-3.99, 5.64, 13.17], [-2.0, 7.06, 13.17], [-2.0, 8.47, 15.17], [-3.99, 9.88, 15.17], [-3.99, 5.64, 17.16], [-2.0, 7.06, 17.16], [-2.0, 8.47, 19.16], [-3.99, 9.88, 19.16], [-3.98, 5.63, 21.17], [-1.99, 7.04, 21.08], [-2.01, 8.47, 23.05], [-3.96, 9.94, 23.07], [-4.0, 5.99, 24.8], [-2.05, 7.25, 25.04], [1.99, 3.24, 7.67], [-3.99, 10.0, 7.03], [-3.99, 11.28, 9.1], [-5.99, 7.05, 9.2], [2.0, 2.83, 11.2], [0.0, 4.25, 11.16], [0.0, 0.0, 13.17], [-5.99, 7.06, 13.17], [2.0, 2.82, 15.17], [0.0, 4.23, 15.17], [0.0, 0.0, 17.16], [-5.99, 7.06, 17.16], [2.0, 2.82, 19.16], [0.0, 4.23, 19.16], [-0.01, 0.07, 21.12], [-5.96, 7.08, 21.2], [2.04, 2.9, 23.21], [-0.04, 4.16, 23.08], [0.11, 0.17, 24.95], [-5.98, 7.28, 25.32], [-2.0, 3.24, 7.67], [-0.0, 4.36, 7.03], [0.0, 5.63, 9.1], [2.0, 7.05, 9.2], [-1.99, 2.83, 11.2], [-3.99, 4.25, 11.16], [0.0, 5.64, 13.17], [-2.0, 1.41, 13.17], [-2.0, 2.82, 15.17], [-3.99, 4.23, 15.17], [0.0, 5.64, 17.16], [2.0, 7.06, 17.16], [-2.0, 2.82, 19.16], [-3.99, 4.23, 19.16], [0.0, 5.64, 21.14], [-2.03, 1.44, 21.21], [-2.02, 2.75, 23.35], [-3.99, 4.22, 23.17], [-0.17, 5.83, 24.81], [1.98, 6.87, 25.33], [-4.65, 4.1, 46.66], [-1.81, 6.3, 46.73], [-2.26, 6.42, 45.15], [-4.26, 3.62, 45.14], [-1.64, 8.11, 45.0], [-2.85, 4.73, 45.02], [-3.25, 2.41, 44.29], [-3.72, 6.96, 44.29], [-1.23, 6.07, 43.74], [-4.93, 4.46, 43.72], [-6.35, 4.91, 42.74], [-4.33, 7.71, 42.74], [-1.74, 3.78, 42.71], [-2.94, 8.85, 42.71], [-3.36, 6.54, 41.77], [0.2, 8.25, 41.77], [-5.39, 4.55, 41.25], [-0.99, 5.68, 41.26], [-2.42, 6.2, 40.26], [-4.42, 3.37, 40.26], [-1.83, 7.89, 40.25], [-3.02, 4.5, 40.26], [0.54, 7.84, 39.28], [-3.85, 6.72, 39.28], [-1.47, 5.85, 38.77], [-5.06, 4.16, 38.77], [-6.49, 4.67, 37.78], [-4.5, 7.49, 37.78], [-1.91, 3.54, 37.77], [-3.1, 8.61, 37.78], [-3.53, 6.32, 36.8], [0.06, 8.02, 36.8], [-5.54, 4.32, 36.29], [-1.15, 5.46, 36.3], [-2.59, 5.96, 35.31], [-0.59, 8.79, 35.31], [-1.99, 7.66, 35.3], [-3.18, 4.26, 35.31], [0.38, 7.61, 34.32], [-4.01, 6.49, 34.32], [-1.63, 5.61, 33.82], [-5.22, 3.93, 33.82], [-2.67, 10.08, 32.83], [-4.66, 7.26, 32.83], [-2.07, 3.31, 32.82], [-3.26, 8.38, 32.83], [-3.7, 6.07, 31.87], [-0.12, 7.8, 31.89], [-5.72, 4.1, 31.31], [-1.31, 5.21, 31.32], [-2.76, 5.75, 30.39], [-0.74, 8.55, 30.39], [-2.15, 7.43, 30.39], [-3.36, 4.06, 30.33], [0.3, 7.38, 29.52], [-4.2, 6.23, 29.44], [-1.81, 5.49, 28.84], [-1.44, 9.24, 28.83], [-2.89, 9.73, 27.97], [-0.82, 4.36, 27.96], [-2.13, 3.15, 27.95], [-3.49, 8.05, 27.84], [-4.01, 5.62, 26.96], [-0.25, 7.66, 27.13], [-0.66, 1.28, 46.66], [2.18, 3.48, 46.73], [1.74, 3.6, 45.15], [-0.27, 0.8, 45.14], [2.35, 5.29, 45.0], [1.14, 1.91, 45.02], [-7.24, 5.23, 44.29], [0.27, 4.14, 44.29], [-5.22, 8.89, 43.74], [-0.93, 1.64, 43.72], [-2.36, 2.08, 42.74], [-0.34, 4.89, 42.74], [-5.74, 6.6, 42.71], [1.05, 6.03, 42.71], [0.63, 3.72, 41.77], [-3.79, 11.07, 41.77], [-1.39, 1.72, 41.25], [-4.99, 8.5, 41.26], [1.57, 3.37, 40.26], [-0.43, 0.55, 40.26], [2.16, 5.07, 40.25], [0.98, 1.68, 40.26], [-3.45, 10.67, 39.28], [0.14, 3.9, 39.28], [-5.46, 8.67, 38.77], [-1.07, 1.34, 38.77], [-2.5, 1.85, 37.78], [-0.51, 4.67, 37.78], [-5.9, 6.36, 37.77], [0.89, 5.79, 37.78], [0.46, 3.49, 36.8], [-3.93, 10.84, 36.8], [-1.55, 1.5, 36.29], [-5.14, 8.28, 36.3], [1.41, 3.14, 35.31], [3.4, 5.96, 35.31], [2.0, 4.84, 35.3], [0.81, 1.44, 35.31], [-3.62, 10.43, 34.32], [-0.02, 3.67, 34.32], [-5.63, 8.44, 33.82], [-1.23, 1.11, 33.82], [1.32, 7.26, 32.83], [-0.67, 4.44, 32.83], [-6.07, 6.13, 32.82], [0.73, 5.56, 32.83], [0.27, 3.27, 31.78], [-4.09, 10.58, 31.8], [-1.72, 1.26, 31.32], [-5.3, 8.03, 31.31], [1.27, 2.88, 30.32], [3.21, 5.74, 30.34], [1.83, 4.59, 30.32], [0.63, 1.2, 30.32], [-3.92, 10.13, 29.32], [-0.09, 3.39, 29.23], [-5.8, 8.12, 28.76], [2.63, 6.53, 28.79], [1.13, 7.16, 27.93], [-4.83, 6.84, 27.88], [-6.28, 5.78, 28.01], [0.63, 5.4, 27.96], [-0.74, 4.33, 26.26], [-3.61, 10.07, 26.46]], "relaxed_positions_A": [[-2.0, 8.88, 7.67], [-3.99, 4.36, 7.03], [-3.99, 5.63, 9.1], [-2.0, 7.05, 9.2], [-1.99, 8.48, 11.2], [-3.99, 9.9, 11.16], [-3.99, 5.64, 13.17], [-2.0, 7.06, 13.17], [-2.0, 8.47, 15.17], [-3.99, 9.88, 15.17], [-3.99, 5.64, 17.16], [-2.0, 7.06, 17.16], [-2.0, 8.47, 19.16], [-3.99, 9.88, 19.16], [-3.98, 5.62, 21.16], [-1.99, 7.04, 21.09], [-2.01, 8.47, 23.04], [-3.95, 9.96, 23.08], [-4.0, 5.96, 24.81], [-2.04, 7.24, 25.05], [1.99, 3.24, 7.67], [-3.99, 10.0, 7.03], [-3.99, 11.28, 9.1], [-5.99, 7.05, 9.2], [2.0, 2.83, 11.2], [0.0, 4.25, 11.16], [0.0, 0.0, 13.17], [-5.99, 7.06, 13.17], [2.0, 2.82, 15.17], [0.0, 4.23, 15.17], [0.0, 0.0, 17.16], [-5.99, 7.06, 17.16], [2.0, 2.82, 19.16], [0.0, 4.23, 19.16], [-0.01, 0.08, 21.1], [-5.95, 7.09, 21.21], [2.06, 2.91, 23.21], [-0.03, 4.15, 23.08], [0.13, 0.18, 24.95], [-5.97, 7.31, 25.36], [-2.0, 3.24, 7.67], [-0.0, 4.36, 7.03], [0.0, 5.63, 9.1], [2.0, 7.05, 9.2], [-1.99, 2.83, 11.2], [-3.99, 4.25, 11.16], [0.0, 5.64, 13.17], [-2.0, 1.41, 13.17], [-2.0, 2.82, 15.17], [-3.99, 4.23, 15.17], [0.0, 5.64, 17.16], [2.0, 7.06, 17.16], [-2.0, 2.82, 19.16], [-3.99, 4.23, 19.16], [0.0, 5.63, 21.13], [-2.03, 1.44, 21.22], [-2.03, 2.75, 23.36], [-3.99, 4.21, 23.17], [-0.17, 5.82, 24.78], [1.98, 6.86, 25.36], [-4.65, 4.09, 46.62], [-1.81, 6.29, 46.69], [-2.26, 6.41, 45.11], [-4.26, 3.61, 45.1], [-1.64, 8.1, 44.97], [-2.85, 4.72, 44.98], [-3.25, 2.4, 44.25], [-3.72, 6.95, 44.25], [-1.23, 6.06, 43.71], [-4.93, 4.45, 43.69], [-6.35, 4.9, 42.7], [-4.33, 7.7, 42.71], [-1.75, 3.77, 42.67], [-2.94, 8.84, 42.68], [-3.36, 6.53, 41.73], [0.2, 8.24, 41.74], [-5.39, 4.54, 41.21], [-1.0, 5.67, 41.22], [-2.42, 6.19, 40.22], [-4.42, 3.36, 40.22], [-1.83, 7.88, 40.21], [-3.02, 4.49, 40.22], [0.54, 7.83, 39.24], [-3.85, 6.71, 39.24], [-1.47, 5.84, 38.73], [-5.06, 4.15, 38.73], [-6.5, 4.66, 37.75], [-4.5, 7.48, 37.75], [-1.91, 3.53, 37.74], [-3.1, 8.6, 37.75], [-3.53, 6.31, 36.76], [0.06, 8.01, 36.76], [-5.54, 4.31, 36.26], [-1.15, 5.45, 36.26], [-2.59, 5.95, 35.27], [-0.59, 8.78, 35.27], [-1.99, 7.65, 35.26], [-3.18, 4.26, 35.27], [0.37, 7.6, 34.29], [-4.02, 6.48, 34.29], [-1.64, 5.6, 33.78], [-5.22, 3.92, 33.78], [-2.67, 10.07, 32.8], [-4.67, 7.25, 32.8], [-2.08, 3.3, 32.79], [-3.26, 8.37, 32.8], [-3.69, 6.07, 31.86], [-0.12, 7.8, 31.88], [-5.71, 4.08, 31.31], [-1.32, 5.2, 31.3], [-2.76, 5.74, 30.35], [-0.73, 8.53, 30.35], [-2.14, 7.42, 30.38], [-3.36, 4.06, 30.32], [0.32, 7.37, 29.51], [-4.2, 6.24, 29.42], [-1.82, 5.48, 28.83], [-1.44, 9.24, 28.84], [-2.88, 9.72, 27.95], [-0.84, 4.35, 27.92], [-2.13, 3.15, 27.95], [-3.49, 8.04, 27.83], [-3.99, 5.59, 26.96], [-0.29, 7.68, 27.16], [-0.66, 1.27, 46.62], [2.18, 3.47, 46.69], [1.74, 3.59, 45.11], [-0.27, 0.79, 45.1], [2.35, 5.28, 44.97], [1.14, 1.9, 44.98], [-7.24, 5.22, 44.25], [0.27, 4.13, 44.25], [-5.22, 8.88, 43.71], [-0.93, 1.63, 43.69], [-2.36, 2.07, 42.7], [-0.34, 4.88, 42.71], [-5.74, 6.59, 42.67], [1.05, 6.02, 42.68], [0.63, 3.71, 41.73], [-3.79, 11.06, 41.74], [-1.4, 1.71, 41.21], [-4.99, 8.49, 41.22], [1.57, 3.36, 40.22], [-0.43, 0.54, 40.22], [2.16, 5.06, 40.21], [0.97, 1.67, 40.22], [-3.45, 10.66, 39.24], [0.14, 3.89, 39.24], [-5.46, 8.66, 38.73], [-1.07, 1.33, 38.73], [-2.5, 1.84, 37.75], [-0.51, 4.66, 37.75], [-5.9, 6.35, 37.74], [0.89, 5.78, 37.75], [0.46, 3.48, 36.76], [-3.93, 10.83, 36.76], [-1.55, 1.49, 36.26], [-5.14, 8.27, 36.26], [1.41, 3.13, 35.27], [3.4, 5.95, 35.27], [2.0, 4.83, 35.26], [0.81, 1.43, 35.27], [-3.62, 10.42, 34.29], [-0.02, 3.66, 34.29], [-5.63, 8.43, 33.78], [-1.23, 1.1, 33.78], [1.32, 7.25, 32.8], [-0.67, 4.43, 32.8], [-6.07, 6.12, 32.79], [0.73, 5.55, 32.8], [0.28, 3.27, 31.76], [-4.08, 10.58, 31.78], [-1.72, 1.24, 31.31], [-5.31, 8.02, 31.29], [1.27, 2.87, 30.27], [3.2, 5.73, 30.29], [1.84, 4.57, 30.31], [0.62, 1.19, 30.31], [-3.92, 10.12, 29.3], [-0.08, 3.38, 29.2], [-5.8, 8.11, 28.75], [2.62, 6.52, 28.77], [1.13, 7.15, 27.87], [-4.83, 6.83, 27.83], [-6.27, 5.76, 28.01], [0.61, 5.4, 27.95], [-0.77, 4.34, 26.23], [-3.62, 10.06, 26.45]], "largest_force_eV_per_A": 0.146}, "notes_on_the_results": {"warnings": ["The joined cell has rearranged, moving an atom of F in AlF₃ by 1.7 Å, and another search could end elsewhere."]}, "run_times": ["structure search with the learned potential PET-MAD and D3 (188 atoms): 1,352 s on 16 vCPUs (AMD EPYC).", "r²SCAN+rVV10 potentials and edges of a bulk crystal in our DFT code, 2 runs (2 to 8 atoms): 5 to 9 s each on 16 vCPUs (AMD EPYC, Intel Xeon).", "HSE06 band edges of a bulk crystal in our DFT code, 2 runs (2 to 8 atoms): 6 to 10 s each on 16 vCPUs (AMD EPYC, Intel Xeon).", "r²SCAN+rVV10 relaxation of a slab in our DFT code, 7 runs (60 to 188 atoms): 45 to 755 s each on 16 vCPUs (AMD EPYC).", "r²SCAN+rVV10 single point of a slab in our DFT code, 7 runs (60 to 188 atoms): 32 to 159 s each on 16 vCPUs (AMD EPYC, Intel Xeon)."]}